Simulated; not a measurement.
{"material": "P4/nmm TaMoN(001) on F-43m AlP(110)", "family": "metals on semiconductors and insulators", "design": {"substrate": "AlP", "film": "TaMoN", "fit": 1}, "method": "One abrupt interface between two stoichiometric slabs in vacuum, at 0 K, with the film strained to the substrate. Indices are on the axes of each space group's standard setting. Each crystal was relaxed beforehand in r²SCAN+rVV10 in VASP. The learned potential PET-MAD ranked its faces and endings, and with D3 chose the arrangement, and but for magnetic metals and some other magnets set the film's thinning and inner displacements and each slab's far face, which DFT holds as they are. r²SCAN+rVV10 in our DFT code (PAW, 480 eV, dipole correction) relaxed up to 6 Å on each side of the interface, and the same atoms of each slab alone, for up to three pairs of endings. The values are those of the pair with the highest work of separation less the cost of its two cuts, which is the potential's less what the bare slabs gain in DFT. Band edges are those of the unstrained bulk crystals in HSE06, plus any spin–orbit shift from r²SCAN in VASP, lined up by the atoms' potentials in each slab's middle, and followed to the interface along any field there.", "check_against_measurements": {"summary": "The barriers were compared with published measurements on 249 pairs, whatever face was measured and with a pair's two barriers related by its measured gap, and were 0.45 eV off for electrons and 0.53 for holes (root mean square), with the largest misses on wide gaps. Their differences between two substrates under one metal beat predicting none, though for electrons only narrowly without the gaps of over 5 eV, but those between two metals on one substrate didn't: they were 0.44 eV off against 0.38, though 70% of those measured at 0.2 eV or more had the right sign. The works were compared with those of 62 pairs, mostly from liquid drops on ceramics or glass and then raised by 28% (the median by which the solid metals' calculated surface energies exceed their liquids' measured surface tensions), and were 0.76 J/m² too high on average, most of all on nitrides, SiC and diamond, and their differences were worse than predicting none (1.04 against 0.54 J/m²). The dipole is unchecked. Where two metals' barriers were calculated to differ by 0.65 eV or more, the measured difference was typically a third of that, so a ranking of metals is the calculation's, and may not hold in real contacts. The 25 electron barriers that were calculated at 0.6 eV or less, with 1.5 eV or more for holes, were 0.5 eV too low on average. About a fifth of the library was added after this comparison: most of its magnets, ordered alloys and semimetals, every crystal of over 24 atoms, and those with Pr, Nd or a noble gas. Eleven electron barriers with those metals, seven of them Cr's, were then 0.77 eV off, or 0.43 without Cr on BN, which was 2.2 eV too low. Three more were stopped unfinished.", "properties": {"electron barrier": {"bar": "missed, with an error in a change of substrate of 0.63 eV, against a bar of 0.40 and 1.31 for predicting no change", "least_change_taken_as_resolved": "0.65 eV"}, "hole barrier": {"bar": "missed, with an error in a change of substrate of 0.80 eV, against a bar of 0.40 and 1.71 for predicting no change", "least_change_taken_as_resolved": "0.8 eV"}}, "failed": {"a barrier's change between two metals on one substrate": "an error of 0.44 eV, against a bar of 0.40 and 0.38 for predicting no change", "work of separation": "an error in a change of 1.04 J/m², against a bar of 0.45 and 0.54 for predicting no change"}}, "known_limit": "Against measurements of liquid metals on crystals with a gap, this method's works of separation did worse than predicting no change. They are those of ideal, clean faces, and can be many times the measured ones, above all on diamond, SiC and nitrides. Our DFT code often warns that a k-mesh, which is shifted off Γ, lacks the crystal's symmetry. For 107 bulk crystals with that warning, the HSE06 gaps were within 0.1 eV of VASP's. Its effect on the slabs is untested.", "warnings": ["Nothing tests how far the two crystals would react in time, or whether this interface could be grown. Other faces, endings or oxygen contents can give very different values."], "substrate": {"formula": "AlP", "space_group": "F-43m", "lattice_lengths_A": [5.464, 5.464, 5.464], "face": "(110)", "cells_in_the_ending": 1, "outer_planes_before_relaxing": "AlP, AlP at 1.9 Å", "on_the_relaxed_bare_face": "each element's outermost atom lies at a depth of 0.0 Å for P and 0.6 Å for Al", "hse06_gap_eV": 2.27, "r2scan_rvv10_gap_without_spin_orbit_coupling_eV": 1.86, "spin_orbit_coupling_included": false, "bare_ionisation_energy_eV": 6.29, "bare_electron_affinity_eV": 4.02}, "film": {"formula": "TaMoN", "space_group": "P4/nmm", "lattice_lengths_A": [3.072, 3.072, 7.81], "face": "(001)", "cells_in_the_ending": 1, "outer_planes_before_relaxing": "N, Ta at 0.3 Å, Mo at 2.2 Å", "on_the_relaxed_bare_face": "each element's outermost atom lies at a depth of 0.0 Å for N, 0.4 Å for Ta and 2.2 Å for Mo", "note": "The lattice lengths are the unstrained crystal's, and the bare levels the strained film's.", "bare_work_function_eV": 2.72}, "fit": "9 cells of TaMoN(001) on 4 of AlP(110), with [130] along [1-1-1], in 84.4 Å² and 188 atoms; the film is strained by +2.7% and −3.2% in the plane and +0.3% along its normal", "values": {"electron_barrier_eV": 0.86, "hole_barrier_eV": 1.4, "work_of_separation_J_per_m2": 1.14, "shortest_distance_across_A": 2.65, "interface_dipole_eV": -2.17}, "standard_errors": {}, "definitions": {"electron_barrier_eV": "The substrate's conduction edge less the Fermi level.", "hole_barrier_eV": "The Fermi level less the substrate's valence edge.", "work_of_separation_J_per_m2": "The energy to part the interface into two relaxed slabs, with the film still strained.", "shortest_distance_across_A": "The shortest distance between an atom of the substrate and one of the film.", "interface_dipole_eV": "How far joining raises the film's levels against the substrate's, from where a common vacuum level puts them."}, "search": ["the learned potential PET-MAD, with D3's dispersion, relaxed 32 placings, and has a work of separation of 1.01 J/m² for this one", "AlP ends, before relaxing and in one cell of its face, in AlP, AlP at 1.9 Å", "TaMoN ends, before relaxing and in one cell of its face, in N, Ta at 0.3 Å, Mo at 2.2 Å"], "other_endings": [], "bonding": "shortest distance across 2.65 Å (Ta–P, the film's atom first); contacts within 1.17 times their covalent radii and 0.7 Å of both atoms' shortest: Ta–P 5.9 per nm² at 2.65–3.14 Å, Ta–Al 3.6 per nm² at 2.75–3.27 Å", "structure": {"cell_A": [[7.727, 5.464, 0.0], [-7.727, 5.464, 0.0], [0.0, 0.0, 48.0]], "symbols": "Al P Al P Al P Al P Al P Al P Al P Al P Al P Al P Al P Al P Al P Al P Al P Al P Al P Al P Al P Al P Al P Al P Al P Al P Al P Al P Al P Al P Al P Al P Al P Al P Al P Al P Al P Al P Al P Al P Al P Al P N Ta Mo Mo Ta N N Ta Mo Mo Ta N N Ta Mo Mo Ta N N Ta Mo Mo Ta N N Ta Mo Mo Ta N N Ta Mo Mo Ta N N Ta Mo Mo Ta N N Ta Mo Mo Ta N N Ta Mo Mo Ta N N Ta Mo Mo Ta N N Ta Mo Mo Ta N N Ta Mo Mo Ta N N Ta Mo Mo Ta N N Ta Mo Mo Ta N N Ta Mo Mo Ta N N Ta Mo Mo Ta N N Ta Mo Mo Ta N N Ta Mo Mo Ta N", "substrate_atoms": 80, "positions_from_the_learned_potential_A": [[-1.94, 7.79, 7.79], [-3.87, 6.69, 7.19], [-3.86, 5.47, 9.21], [5.79, 4.1, 9.3], [-1.93, 8.18, 11.24], [-3.86, 6.81, 11.2], [-3.86, 5.46, 13.15], [-1.93, 9.56, 13.15], [-1.93, 8.2, 15.08], [-3.86, 6.83, 15.08], [-3.86, 5.46, 17.01], [5.8, 4.1, 17.01], [-1.93, 8.2, 18.94], [-3.86, 6.83, 18.94], [-3.86, 5.42, 20.82], [5.79, 4.1, 20.87], [-1.95, 8.17, 22.78], [-3.86, 6.84, 22.68], [-3.88, 5.66, 24.71], [-1.98, 9.41, 24.73], [1.93, 2.33, 7.79], [-0.0, 1.22, 7.19], [-0.0, 0.0, 9.21], [1.93, 4.1, 9.3], [1.93, 2.72, 11.24], [0.0, 1.34, 11.2], [0.0, 0.0, 13.15], [1.93, 4.1, 13.15], [1.93, 2.73, 15.08], [0.0, 1.37, 15.08], [0.0, 0.0, 17.01], [1.93, 4.1, 17.01], [1.93, 2.73, 18.94], [-0.0, 1.37, 18.94], [-0.01, 10.91, 20.85], [1.93, 4.12, 20.86], [1.92, 2.65, 22.71], [-0.04, 1.35, 22.78], [-0.07, 10.84, 24.65], [1.83, 3.79, 24.74], [1.93, 7.79, 7.79], [-0.0, 6.69, 7.19], [-0.0, 5.47, 9.21], [1.93, 9.56, 9.3], [1.93, 8.18, 11.24], [0.0, 6.81, 11.2], [0.0, 5.46, 13.15], [1.93, 9.56, 13.15], [1.93, 8.2, 15.08], [0.0, 6.83, 15.08], [0.0, 5.46, 17.01], [-5.8, 4.1, 17.01], [1.93, 8.2, 18.94], [0.0, 6.83, 18.94], [-0.0, 5.47, 20.84], [1.93, 9.54, 20.89], [1.99, 8.25, 22.88], [0.05, 6.89, 22.76], [0.02, 5.12, 24.22], [-5.76, 4.2, 24.73], [-1.94, 2.33, 7.79], [3.86, 6.69, 7.19], [3.86, 5.47, 9.21], [-1.93, 4.1, 9.3], [-1.93, 2.72, 11.24], [3.86, 6.81, 11.2], [3.86, 5.46, 13.15], [-1.93, 4.1, 13.15], [-1.93, 2.73, 15.08], [3.86, 6.83, 15.08], [3.86, 5.46, 17.01], [-1.93, 4.1, 17.01], [-1.93, 2.73, 18.94], [3.86, 6.83, 18.94], [3.87, 5.48, 20.88], [-1.93, 4.07, 20.9], [-1.94, 2.73, 22.87], [3.85, 6.8, 22.88], [3.78, 5.2, 24.62], [-1.99, 4.21, 24.74], [1.29, 2.96, 40.81], [0.86, 5.09, 40.45], [1.29, 2.96, 38.62], [0.86, 5.09, 37.13], [1.29, 2.96, 35.29], [0.86, 5.09, 34.95], [1.29, 2.96, 33.03], [0.86, 5.09, 32.7], [1.29, 2.96, 30.86], [0.85, 5.07, 29.35], [1.34, 3.0, 27.36], [0.83, 5.12, 27.19], [-0.43, 0.53, 40.81], [-0.86, 2.66, 40.45], [-0.43, 0.53, 38.62], [-0.86, 2.66, 37.13], [-0.42, 0.54, 35.29], [-0.85, 2.66, 34.95], [-0.43, 0.54, 33.03], [-0.85, 2.66, 32.7], [-0.42, 0.53, 30.86], [-0.84, 2.67, 29.36], [-0.41, 0.57, 27.43], [-0.82, 2.64, 27.21], [-2.15, 9.03, 40.81], [5.15, 5.69, 40.45], [-2.14, 9.03, 38.62], [5.15, 5.69, 37.13], [-2.14, 9.04, 35.29], [5.16, 5.7, 34.95], [-2.14, 9.03, 33.03], [5.16, 5.7, 32.7], [-2.15, 9.03, 30.86], [5.15, 5.68, 29.36], [-2.11, 9.03, 27.35], [5.17, 5.72, 27.21], [-1.29, 4.78, 40.81], [-1.72, 6.91, 40.45], [-1.29, 4.78, 38.62], [-1.72, 6.91, 37.13], [-1.28, 4.79, 35.29], [-1.71, 6.91, 34.95], [-1.28, 4.78, 33.03], [-1.71, 6.91, 32.7], [-1.28, 4.78, 30.86], [-1.72, 6.9, 29.35], [-1.33, 4.74, 27.35], [-1.7, 6.89, 27.17], [-3.0, 2.35, 40.81], [-3.43, 4.48, 40.45], [-3.0, 2.35, 38.62], [-3.44, 4.48, 37.13], [-3.0, 2.36, 35.29], [-3.43, 4.48, 34.95], [-3.0, 2.36, 33.03], [-3.43, 4.48, 32.7], [-3.0, 2.35, 30.85], [-3.44, 4.49, 29.37], [-2.99, 2.35, 27.51], [-3.46, 4.45, 27.26], [3.01, 5.39, 40.81], [2.58, 7.52, 40.45], [3.01, 5.39, 38.62], [2.57, 7.52, 37.13], [3.01, 5.39, 35.29], [2.58, 7.52, 34.95], [3.01, 5.39, 33.03], [2.58, 7.52, 32.7], [3.01, 5.38, 30.86], [2.58, 7.51, 29.37], [3.0, 5.41, 27.41], [2.58, 7.5, 27.21], [-3.86, 6.6, 40.81], [3.44, 3.27, 40.45], [-3.86, 6.6, 38.62], [3.43, 3.27, 37.13], [-3.86, 6.61, 35.29], [3.44, 3.27, 34.95], [-3.86, 6.61, 33.03], [3.44, 3.27, 32.7], [-3.86, 6.61, 30.85], [3.44, 3.27, 29.36], [-3.86, 6.61, 27.41], [3.48, 3.26, 27.21], [-5.58, 4.17, 40.81], [-6.01, 6.3, 40.45], [-5.58, 4.18, 38.62], [-6.01, 6.3, 37.13], [-5.58, 4.18, 35.29], [-6.01, 6.3, 34.95], [-5.58, 4.18, 33.03], [-6.0, 6.3, 32.7], [-5.58, 4.18, 30.86], [-6.01, 6.31, 29.36], [-5.59, 4.16, 27.34], [-6.0, 6.33, 27.19], [0.43, 7.21, 40.81], [0.0, 9.34, 40.45], [0.43, 7.21, 38.62], [-0.0, 9.34, 37.13], [0.43, 7.21, 35.29], [0.0, 9.34, 34.95], [0.43, 7.21, 33.03], [0.0, 9.34, 32.7], [0.43, 7.21, 30.85], [0.0, 9.35, 29.37], [0.42, 7.21, 27.54], [0.01, 9.32, 27.24]], "relaxed_positions_A": [[-1.94, 7.79, 7.79], [-3.87, 6.69, 7.19], [-3.86, 5.47, 9.21], [5.79, 4.1, 9.3], [-1.93, 8.18, 11.24], [-3.86, 6.81, 11.2], [-3.86, 5.46, 13.15], [-1.93, 9.56, 13.15], [-1.93, 8.2, 15.08], [-3.86, 6.83, 15.08], [-3.86, 5.46, 17.01], [5.8, 4.1, 17.01], [-1.93, 8.2, 18.94], [-3.86, 6.83, 18.94], [-3.87, 5.42, 20.84], [5.81, 4.1, 20.88], [-1.95, 8.14, 22.79], [-3.86, 6.82, 22.7], [-3.91, 5.69, 24.77], [-1.92, 9.38, 24.75], [1.93, 2.33, 7.79], [-0.0, 1.22, 7.19], [-0.0, 0.0, 9.21], [1.93, 4.1, 9.3], [1.93, 2.72, 11.24], [0.0, 1.34, 11.2], [0.0, 0.0, 13.15], [1.93, 4.1, 13.15], [1.93, 2.73, 15.08], [0.0, 1.37, 15.08], [0.0, 0.0, 17.01], [1.93, 4.1, 17.01], [1.93, 2.73, 18.94], [0.0, 1.37, 18.94], [0.02, 10.94, 20.89], [1.94, 4.11, 20.88], [1.96, 2.68, 22.77], [-0.0, 1.38, 22.82], [-0.08, 10.93, 24.76], [1.88, 3.93, 24.86], [1.93, 7.79, 7.79], [-0.0, 6.69, 7.19], [-0.0, 5.47, 9.21], [1.93, 9.56, 9.3], [1.93, 8.18, 11.24], [0.0, 6.81, 11.2], [0.0, 5.46, 13.15], [1.93, 9.56, 13.15], [1.93, 8.2, 15.08], [0.0, 6.83, 15.08], [0.0, 5.46, 17.01], [-5.8, 4.1, 17.01], [1.93, 8.2, 18.94], [0.0, 6.83, 18.94], [-0.0, 5.45, 20.86], [1.92, 9.53, 20.9], [1.96, 8.25, 22.92], [0.04, 6.86, 22.78], [-0.03, 5.13, 24.3], [-5.78, 4.21, 24.75], [-1.94, 2.33, 7.79], [3.86, 6.69, 7.19], [3.86, 5.47, 9.21], [-1.93, 4.1, 9.3], [-1.93, 2.72, 11.24], [3.86, 6.81, 11.2], [3.86, 5.46, 13.15], [-1.93, 4.1, 13.15], [-1.93, 2.73, 15.08], [3.86, 6.83, 15.08], [3.86, 5.46, 17.01], [-1.93, 4.1, 17.01], [-1.93, 2.73, 18.94], [3.86, 6.83, 18.94], [3.88, 5.47, 20.87], [-1.93, 4.07, 20.91], [-1.9, 2.74, 22.9], [3.87, 6.83, 22.84], [3.89, 5.06, 24.34], [-2.03, 4.17, 24.8], [1.26, 2.92, 40.84], [0.83, 5.05, 40.48], [1.26, 2.93, 38.64], [0.83, 5.05, 37.15], [1.26, 2.93, 35.31], [0.83, 5.05, 34.98], [1.26, 2.93, 33.06], [0.83, 5.05, 32.72], [1.26, 2.93, 30.87], [0.82, 5.04, 29.38], [1.33, 2.95, 27.4], [0.78, 5.09, 27.25], [-0.46, 0.5, 40.84], [-0.89, 2.62, 40.48], [-0.46, 0.5, 38.64], [-0.89, 2.62, 37.15], [-0.46, 0.5, 35.31], [-0.89, 2.62, 34.98], [-0.46, 0.5, 33.06], [-0.88, 2.63, 32.72], [-0.46, 0.5, 30.87], [-0.88, 2.63, 29.41], [-0.42, 0.54, 27.44], [-0.87, 2.62, 27.27], [-2.18, 8.99, 40.84], [5.12, 5.66, 40.48], [-2.18, 9.0, 38.64], [5.12, 5.66, 37.15], [-2.17, 9.0, 35.31], [5.12, 5.66, 34.98], [-2.17, 9.0, 33.06], [5.12, 5.66, 32.72], [-2.18, 9.0, 30.87], [5.12, 5.66, 29.38], [-2.17, 9.0, 27.4], [5.13, 5.68, 27.21], [-1.32, 4.74, 40.84], [-1.75, 6.87, 40.48], [-1.32, 4.75, 38.64], [-1.75, 6.87, 37.15], [-1.31, 4.75, 35.31], [-1.74, 6.87, 34.98], [-1.32, 4.75, 33.06], [-1.74, 6.88, 32.72], [-1.31, 4.75, 30.87], [-1.75, 6.87, 29.39], [-1.36, 4.71, 27.43], [-1.72, 6.87, 27.21], [-3.04, 2.32, 40.84], [-3.46, 4.44, 40.48], [-3.03, 2.32, 38.64], [-3.47, 4.44, 37.15], [-3.03, 2.32, 35.31], [-3.46, 4.45, 34.98], [-3.03, 2.32, 33.06], [-3.46, 4.45, 32.72], [-3.03, 2.32, 30.87], [-3.46, 4.45, 29.42], [-3.04, 2.32, 27.5], [-3.47, 4.43, 27.3], [2.97, 5.35, 40.84], [2.55, 7.48, 40.48], [2.98, 5.35, 38.64], [2.54, 7.48, 37.15], [2.98, 5.36, 35.31], [2.55, 7.48, 34.98], [2.98, 5.36, 33.06], [2.55, 7.48, 32.72], [2.98, 5.36, 30.86], [2.55, 7.48, 29.38], [2.95, 5.33, 27.47], [2.54, 7.45, 27.2], [-3.89, 6.57, 40.84], [3.4, 3.23, 40.48], [-3.89, 6.57, 38.64], [3.4, 3.23, 37.15], [-3.89, 6.57, 35.31], [3.41, 3.23, 34.98], [-3.89, 6.57, 33.06], [3.41, 3.23, 32.72], [-3.89, 6.57, 30.87], [3.41, 3.23, 29.4], [-3.91, 6.56, 27.4], [3.45, 3.22, 27.25], [-5.61, 4.14, 40.84], [-6.04, 6.27, 40.48], [-5.61, 4.14, 38.64], [-6.04, 6.27, 37.15], [-5.61, 4.14, 35.31], [-6.04, 6.27, 34.98], [-5.61, 4.14, 33.06], [-6.04, 6.27, 32.72], [-5.61, 4.14, 30.87], [-6.03, 6.27, 29.42], [-5.61, 4.13, 27.4], [-6.03, 6.28, 27.25], [0.4, 7.17, 40.84], [-0.03, 9.3, 40.48], [0.4, 7.18, 38.64], [-0.03, 9.3, 37.15], [0.4, 7.18, 35.31], [-0.03, 9.3, 34.98], [0.4, 7.18, 33.06], [-0.03, 9.3, 32.72], [0.4, 7.17, 30.86], [-0.03, 9.31, 29.41], [0.4, 7.2, 27.56], [-0.03, 9.3, 27.27]], "largest_force_eV_per_A": 0.13}, "run_times": ["structure search with the learned potential PET-MAD and D3 (188 atoms): 250 s on 16 vCPUs (AMD EPYC).", "r²SCAN+rVV10 potentials and edges of a bulk crystal in our DFT code (2 atoms): 12 s on 16 vCPUs (AMD EPYC).", "HSE06 band edges of a bulk crystal in our DFT code (2 atoms): 4 s on 16 vCPUs (AMD EPYC).", "r²SCAN+rVV10 relaxation of a slab in our DFT code, 3 runs (80 to 188 atoms): 20 to 991 s each on 16 vCPUs (AMD EPYC, Intel Xeon).", "r²SCAN+rVV10 single point of a slab in our DFT code (188 atoms): 168 s on 60 vCPUs (Intel Xeon).", "r²SCAN+rVV10 single point of a slab in our DFT code, 2 runs (80 to 108 atoms): 35 to 94 s each on 16 vCPUs (AMD EPYC, Intel Xeon)."]}